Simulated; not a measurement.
{"property": "how strain changes a point defect's energies", "host": "wurtzite ZnO", "formula": "ZnO", "defect": "P on a site of Zn", "symbol": "P_Zn", "method": "Plane-wave PAW DFT, in a supercell of 140 sites with one k-point away from Γ, Gaussian smearing of 0.01 eV and no symmetry, at 0 K and without vibrations, dispersion or spin–orbit coupling. Each charge starts from its own lowest site, structure and spin, which a search of many sites, rebonded shapes and random moves had found in r²SCAN and HSE06, without strain. HSE06 relaxed the atoms to 0.005 eV/Å without strain, and to 0.01 at each strain of the series. DD-r²SCAN and r²SCAN each moved the atoms again, without strain. Each method has its own lattice and elastic constants, and its cutoff's middle is 510 eV in HSE06, 570 eV in DD-r²SCAN and 570 eV in r²SCAN. DD-r²SCAN is a dielectric-dependent global hybrid on r²SCAN, whose 23.1% of exact exchange is the inverse of r²SCAN's optical permittivity. Each relaxed cell was searched for lower electronic states. A strained one starts from the unstrained structure and magnetic order, so another form may come lower under strain. Dipoles come from the stress less the perfect supercell's, averaged over the defect's own symmetry. Charged formation energies have Kumagai and Oba's correction, with r²SCAN's static permittivity and its slope in the strain. Their dipoles take the band edge's own slope, in place of the program's estimated offset.", "known_error": "Against measurements, and as a share of their mean size, HSE06 missed the volumes of 12 dopants in Si, Ge, GaAs and diamond by 20% on average, the pressure shifts of 16 levels in Si, Ge, GaAs and InP by 19%, and the traceless dipoles of 6 defects in Si and diamond by 26%, with every clear sign right. Most of those levels' shifts are largely the band's own. No other host was checked, and so no oxide or nitride.", "definitions": "Strain and stress are positive in tension. The conventional cell's a lies along x and its b in the plane of x and y, and tensors are listed as xx, yy, zz, yz, xz and xy. The elastic dipole is minus the formation energy's slope in the strain, with the atoms' chemical potentials fixed. The relaxation volume is that energy's slope in the pressure, where 1 Å³ is 6.24 meV/GPa. It's the crystal's change of volume at a fixed number of sites. An atom's listed neighbours are only its nearest, and may leave out bonds that are over about a tenth longer. A charged defect's values depend on where its electrons go, and have the Fermi level tied to the valence band's top unless they name the conduction band. Where a strain splits either edge, dipoles and slopes take its mean, while the series takes the highest valence state and the lowest conduction one. Under biaxial strain the crystal is a film on the named plane with a free face, and under uniaxial stress a bar along the named direction with free sides, both by linear elasticity. The values hold only for the printed form and its copies under the host's symmetry. Any form on an unlike site or along an unlike bond (basal instead of along c, or the reverse) wasn't strained, though it can lie close in energy and have slopes of the other sign.", "notes": ["In HSE06 the correction for the charge's images gives +5 Å³ of the relaxation volume of the charge +3, which is less sure for that."], "host_crystal": {"space_group": "P6_3mc", "a_b_c_Å": {"HSE06": [3.249, 3.249, 5.221], "DD-r²SCAN": [3.226, 3.226, 5.176], "r²SCAN": [3.236, 3.236, 5.211]}, "volume_per_atom_Å3": {"HSE06": 11.94, "DD-r²SCAN": 11.66, "r²SCAN": 11.81}, "bulk_modulus_GPa": {"HSE06": 145, "DD-r²SCAN": 158, "r²SCAN": 150}, "elastic_constants_in_HSE06_GPa": {"C11": 213, "C12": 121, "C13": 105, "C33": 219, "C44": 43, "C66": 46}, "band_gap_eV": {"HSE06": 2.52, "DD-r²SCAN": 3.41, "r²SCAN": 1.26}, "gap_under_pressure_meV_per_GPa": {"HSE06": 16.1, "DD-r²SCAN": 15.4, "r²SCAN": 10.3}, "dipole_to_add_per_unit_charge_for_the_conduction_band_in_HSE06_eV": [1.6, 1.6, 3.6, 0.0, 0.0, 0.0]}, "states": [{"charge": 3, "net_spin_μB": 0, "structure_in_HSE06": {"point_group_within_0.1_Å": "3m", "in_words": "One P has 4 O at 1.56 to 1.57 Å, and lies on a site of Zn, which in the perfect crystal has 4 neighbours at a mean 1.98 Å. The host's other largest moves are O by 0.42 Å, O by 0.42 Å, O by 0.42 Å and O by 0.40 Å.", "nearest_atoms_Å": ["P 0.00 0.00 0.00", "O 0.00 1.47 -0.51", "O 1.28 -0.74 -0.51", "O -1.28 -0.74 -0.51", "O 0.00 0.00 1.57"]}, "Bader_charges_and_volumes_in_HSE06": "P +3.83 e and 2.9 Å³; the perfect host's O -1.31 e and 13.4 Å³; the perfect host's Zn +1.31 e and 10.4 Å³", "elastic_dipole_eV": {"HSE06": [11.6, 11.6, 8.3, 0.0, 0.0, 0.0], "DD-r²SCAN": [11.2, 11.2, 8.0, 0.0, 0.0, 0.0], "r²SCAN": [12.0, 12.0, 9.1, 0.0, 0.0, 0.0]}, "relaxation_volume_Å3": {"HSE06": 11.5, "DD-r²SCAN": 10.2, "r²SCAN": 11.7}, "relaxation_volume_with_the_Fermi_level_at_the_conduction_band_Å3": {"HSE06": 19.3, "DD-r²SCAN": 17.6, "r²SCAN": 16.6}, "slopes_of_the_formation_energy": {"meV_per_%_of_biaxial_strain": {"(0 0 1)": {"HSE06": -153, "DD-r²SCAN": -143, "r²SCAN": -147}}, "meV_per_%_of_strain_under_uniaxial_stress": {"[1 0 0]": {"HSE06": -43, "DD-r²SCAN": -39, "r²SCAN": -39}}}}], "agreement_of_the_methods": "Each of the defect's volumes and slopes has 3 methods. Of the 4 that aren't close to zero, they agree on every sign, and their range is a median 12% of the largest size.", "series_in_HSE06": {"hydrostatic_pressure": {"volume_change_%": [-1.5, 0.0, 1.5], "pressure_GPa": [2.25, 0.0, -2.1], "band_gap_eV": [2.559, 2.524, 2.489], "charge_+3": {"change_in_formation_energy_meV": [155, 0, -165], "the_same_at_the_conduction_band_meV": [260, 0, -270], "mean_distance_from_P_to_its_4_nearest_O_Å": [1.558, 1.56, 1.562]}}, "biaxial_strain_on_(0 0 1)": {"strain_%": [-2.0, -1.0, 0.0, 1.0, 2.0], "stress_GPa": [-4.88, -2.39, 0.0, 2.27, 4.43], "volume_change_per_unit_strain": 1.04, "band_gap_eV": [2.508, 2.519, 2.524, 2.523, 2.516], "rise_of_the_valence_top_beyond_its_mean_slope_meV": [2, 1, 0, 1, 3], "charge_+3": {"change_in_formation_energy_meV": [279, 148, 0, -167, -356], "the_same_at_the_conduction_band_meV": [231, 132, 0, -170, -380], "mean_distance_from_P_to_its_4_nearest_O_Å": [1.557, 1.559, 1.56, 1.562, 1.563]}}, "uniaxial_stress_along_[1 0 0]": {"strain_%": [-1.0, 0.0, 1.0], "stress_GPa": [-1.33, 0.0, 1.3], "volume_change_per_unit_strain": 0.29, "band_gap_eV": [2.506, 2.524, 2.507], "rise_of_the_valence_top_beyond_its_mean_slope_meV": [17, 0, 16], "charge_+3": {"change_in_formation_energy_meV": [93, 0, 1], "the_same_at_the_conduction_band_meV": [39, 0, -50], "mean_distance_from_P_to_its_4_nearest_O_Å": [1.56, 1.56, 1.561]}}}, "run_times": ["HSE06 relaxation and search for lower states of the perfect supercell, in the DFT code (140 atoms): 24 s on one H200.", "HSE06 relaxation and search for lower states, in the DFT code (140 atoms): 27 s on one H200.", "HSE06 relaxations and searches for lower states under strain of the perfect supercell, in the DFT code (140 atoms): 40 s on one H100.", "HSE06 relaxations and searches for lower states under strain of the perfect supercell, in the DFT code, 2 runs (140 atoms): 40 to 72 s each on one H200.", "HSE06 relaxations and searches for lower states under strain, in the DFT code (140 atoms): 172 s on one H200.", "DD-r²SCAN relaxation and search for lower states of the perfect supercell, in the DFT code (140 atoms): 31 s on one H200.", "DD-r²SCAN relaxation and search for lower states, in the DFT code (140 atoms): 48 s on one H200.", "r²SCAN relaxation and search for lower states of the perfect supercell, in the DFT code (140 atoms): 112 s on 8 vCPUs (AMD EPYC).", "r²SCAN relaxation and search for lower states, in the DFT code (140 atoms): 210 s on 8 vCPUs (AMD EPYC)."]}